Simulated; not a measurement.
{"series": "Adsorption of oxidants on β-Si₃N₄(0001) with 6.0 NH₂ and 6.0 NH per nm²", "what_changes": "the oxidant", "about": "These values are gathered from the members' own records, and the series may have further members that aren't given here. A pair of members is compared in the methods that have both. The methods disagree on it if two put it in opposite orders, each by more than any stated margin, and it's otherwise too close to tell if one is within that margin. Signs are counted likewise. A percentage is null where the mean size is within the margin. Agreement between methods doesn't show that they're right.", "quantities": [{"quantity": "adsorption energy, in eV", "methods_and_checks": ["Plane-wave PAW DFT, with one adsorbate in a periodic slab's cell. A learned potential proposed the poses, r²SCAN+rVV10 relaxed the best, and the other functionals took its lowest structure, which they relaxed again on metals and left as it was elsewhere, so another form may be lower in them. Each value is for the lowest structure found in which the adsorbate stays whole, counted from the clean slab and the free adsorbate, and is negative for binding. A member that reacted in every start, or in effect in its lowest structure, is missing. Reactions weren't searched for and no barrier was calculated, so a member with no remark on a lower product may be only metastable too. Members can also differ in their cell, as each one's coverage shows, and unlike surfaces in their slab's thickness and in how fully they're ended."], "members": [{"member": "H2O", "note": "0.7 per nm²; hydrogen-bonded; its class is unchecked against measurements", "r²SCAN+rVV10": -0.57, "rev-vdW-DF2": -0.47, "RPBE-D3": -0.55, "HSE06-D3": -0.51, "ωB97M-V": -0.5}, {"member": "H2O2", "note": "0.7 per nm²; hydrogen-bonded; its class is unchecked against measurements", "r²SCAN+rVV10": -0.73, "rev-vdW-DF2": -0.61, "RPBE-D3": -0.65, "HSE06-D3": -0.63, "ωB97M-V": -0.61}, {"member": "O2", "note": "0.7 per nm²; no bond to the surface; its class is unchecked against measurements", "r²SCAN+rVV10": -0.13, "rev-vdW-DF2": -0.1, "RPBE-D3": -0.1, "HSE06-D3": -0.1, "ωB97M-V": -0.12}, {"member": "O3", "note": "0.7 per nm²; hydrogen-bonded; the search also met a lower product of a reaction, at -1.61 eV in r²SCAN+rVV10; its class is unchecked against measurements; its own record has a doubt", "r²SCAN+rVV10": -0.62, "rev-vdW-DF2": -0.63, "RPBE-D3": -0.62, "HSE06-D3": -0.18}, {"member": "N2O", "note": "0.7 per nm²; no bond to the surface; its class is unchecked against measurements", "r²SCAN+rVV10": -0.26, "rev-vdW-DF2": -0.2, "RPBE-D3": -0.23, "HSE06-D3": -0.24, "ωB97M-V": -0.27}, {"member": "CO2", "note": "0.7 per nm²; no bond to the surface; its class is unchecked against measurements", "r²SCAN+rVV10": -0.29, "rev-vdW-DF2": -0.21, "RPBE-D3": -0.25, "HSE06-D3": -0.26, "ωB97M-V": -0.28}], "agreement": {"margin": 0.05, "all methods": {"on_each_member's_sign": {"agree": 6, "disagree": 0}, "on_each_pair's_order": {"agree": 10, "disagree": 3, "too_close_to_tell": 2}}, "rev-vdW-DF2 against r²SCAN+rVV10": {"on_each_member's_sign": {"agree": 6, "disagree": 0}, "on_each_pair's_order": {"agree": 12, "disagree": 0, "too_close_to_tell": 3}, "mean_difference": 0.0633, "mean_absolute_difference_as_percent_of_the_mean_size": 15.4, "mean_absolute_difference_in_changes_between_members_as_percent_of_their_mean_size": 20.2}, "RPBE-D3 against r²SCAN+rVV10": {"on_each_member's_sign": {"agree": 6, "disagree": 0}, "on_each_pair's_order": {"agree": 12, "disagree": 0, "too_close_to_tell": 3}, "mean_difference": 0.0333, "mean_absolute_difference_as_percent_of_the_mean_size": 7.7, "mean_absolute_difference_in_changes_between_members_as_percent_of_their_mean_size": 10.6}, "HSE06-D3 against r²SCAN+rVV10": {"on_each_member's_sign": {"agree": 6, "disagree": 0}, "on_each_pair's_order": {"agree": 11, "disagree": 2, "too_close_to_tell": 2}, "mean_difference": 0.113, "mean_absolute_difference_as_percent_of_the_mean_size": 26.2, "mean_absolute_difference_in_changes_between_members_as_percent_of_their_mean_size": 53.7}, "ωB97M-V against r²SCAN+rVV10": {"on_each_member's_sign": {"agree": 5, "disagree": 0}, "on_each_pair's_order": {"agree": 9, "disagree": 0, "too_close_to_tell": 1}, "mean_difference": 0.04, "mean_absolute_difference_as_percent_of_the_mean_size": 11.1, "mean_absolute_difference_in_changes_between_members_as_percent_of_their_mean_size": 21.2}}}]}